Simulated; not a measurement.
{"property": "segregation of a dopant, solute or vacancy to a planar fault", "host": "Ag", "host_structure": "fcc", "fault": "top of the slip by 1/6[1 1 -2] on (1 1 1)", "guest": "Co on a site of Ag", "series": ["Guests on sites of Ag at the top of the slip by 1/6[1 1 -2] on (1 1 1) in fcc Ag"], "definition": "A segregation energy is that of the cell with the guest at a site, less that with it at the reference, 10.7 Å from the fault's middle. A negative one means that the fault binds the guest. The crystal has slipped by 0.52 of the vector, where its energy is highest, so a negative one lowers the barrier to slip.", "method": "r²SCAN, with plane waves and PAW, in a fixed periodic cell of 108 sites, in which the faults lie 21 Å apart and the guest 10.1 Å from its images. The learned potential PET-MAD, which knows no charge, relaxed 15 starts, with the guest or its neighbours pushed off each site. r²SCAN relaxed every atom, from each ideal site, keeping each start's symmetry, with each atomic plane's centre held sideways. The plane waves faded out smoothly about a cutoff of 510 eV, with Gaussian smearing of 0.2 eV, and energies are taken to zero width. It was relaxed on 4×4×1 k-points, and its energy is on 6×6×2. The DFT code's search for lower electronic states ran on each final structure, on the coarser mesh, and included magnetic ones. PBEsol and RPBE repeated the main sites as single points on r²SCAN's structures, at 390 and 390 eV. The structures were scaled by 0.988 for PBEsol and 1.026 for RPBE, which brings the pure host to that functional's own volume. There is no spin–orbit coupling, and no vibration or temperature. Neighbours are listed out to 3.54 Å, or to 1.22 times the nearest one's distance if that is more.", "known_errors": "These segregation energies haven't been checked against measurements. Wider or longer cells, or denser k-meshes, moved the energies of ten substitutional solutes in nonmagnetic elemental metals by 0.005 eV (5%) on average, and at most by 0.02. Larger cells weren't tried in compounds. A search with three times the starts and no symmetry changed one of 13 cases drawn at random, none of them an interstitial, by over 0.01 eV. That was Ni in TiN, by 0.06, which can leave its site in several directions. A metal's expansion is an estimate, corrected by the finer mesh's stress and a guessed stiffness, and can differ by 0.05 Å from its relaxed structure's.", "segregation_energy_on_the_site_nearest_the_fault's_middle_eV": {"r2SCAN": 0.042, "PBEsol": 0.049, "RPBE": 0.036}, "agreement": "The methods agree on the sign. They span 0.013, or 31% of their mean size.", "lowest_site_near_the_fault": {"height_ang": -5.96, "segregation_energy_eV": {"r2SCAN": 0.001, "PBEsol": 0.002, "RPBE": 0.0}}, "sites": [{"height_ang": -1.22, "segregation_energy_eV": {"r2SCAN": 0.042, "PBEsol": 0.049, "RPBE": 0.036}, "r2SCAN": {"without_the_guest": {"neighbours_ang": "2 Ag at 2.839, 9 Ag at 2.904, 1 Ag at 3.479, 1 Ag at 3.527", "bader_charge_e": 0.0}, "neighbours_ang": "2 Ag at 2.793, 4 Ag at 2.833, 1 Ag at 2.841, 2 Ag at 2.872, 2 Ag at 2.878", "move_off_the_site_ang": 0.05, "bader_charge_e": 0.31, "moment_muB": 2.01, "segregation_on_the_coarser_mesh_eV": 0.039}}, {"height_ang": -3.59, "segregation_energy_eV": {"r2SCAN": 0.003, "PBEsol": 0.011, "RPBE": 0.002}, "r2SCAN": {"without_the_guest": {"neighbours_ang": "12 Ag at 2.903", "bader_charge_e": 0.0}, "neighbours_ang": "6 Ag at 2.860, 6 Ag at 2.865", "move_off_the_site_ang": 0.0, "bader_charge_e": 0.32, "moment_muB": 2.02, "segregation_on_the_coarser_mesh_eV": 0.002}}, {"height_ang": -5.96, "segregation_energy_eV": {"r2SCAN": 0.001, "PBEsol": 0.002, "RPBE": 0.0}, "r2SCAN": {"without_the_guest": {"neighbours_ang": "12 Ag at 2.903", "bader_charge_e": 0.0}, "neighbours_ang": "6 Ag at 2.860, 6 Ag at 2.865", "move_off_the_site_ang": 0.0, "bader_charge_e": 0.32, "moment_muB": 2.02, "segregation_on_the_coarser_mesh_eV": 0.001}}, {"height_ang": -8.33, "segregation_energy_eV": {"r2SCAN": 0.0}, "r2SCAN": {"without_the_guest": {"neighbours_ang": "12 Ag at 2.903", "bader_charge_e": 0.0}, "neighbours_ang": "6 Ag at 2.860, 6 Ag at 2.865", "move_off_the_site_ang": 0.0, "bader_charge_e": 0.32, "moment_muB": 2.02, "segregation_on_the_coarser_mesh_eV": 0.001}}, {"height_ang": -10.7, "role": "the reference", "stands_at_eV": 0.0, "r2SCAN": {"without_the_guest": {"neighbours_ang": "12 Ag at 2.903", "bader_charge_e": 0.0}, "neighbours_ang": "6 Ag at 2.860, 6 Ag at 2.865", "move_off_the_site_ang": 0.0, "bader_charge_e": 0.32, "moment_muB": 2.02}}], "change_in_the_fault's_energy_for_each_percent_of_those_sites_mJ_per_m2": {"about": "It's an estimate for dilute guests spread at random, with no segregation. One part sums the energies on the 6 atomic planes of Ag nearest the fault, and is uncertain by about 0.7, from the reference alone. The other is from the fault's own stress, as each per cent changes the lattice by −0.085%, taken as alike along all axes.", "r2SCAN": 1.4, "its_parts": {"from_the_sites": 2.0, "from_the_lattice": -0.6}}, "relaxation_volume_at_the_reference_from_the_cell's_pressure_r2SCAN_ang3": -4.4, "clean_fault_r2SCAN": {"energy_mJ_per_m2": 103, "expansion_along_the_normal_ang": 0.07, "volume_for_each_site_ang3": 17.36}, "perfect_crystal_r2SCAN": {"space_group": "Fm-3m (225)", "unstrained_cell_to_which_the_indices_refer": {"a_ang": 4.105, "b_ang": 4.105, "c_ang": 4.105, "alpha": 90.0, "beta": 90.0, "gamma": 90.0}, "bulk_modulus_at_fixed_shape_and_sites_GPa": 103}, "structures_r2SCAN": {"about": "The atoms are those nearest the guest, in Å from it, with z along the fault's normal.", "cell_ang": [[8.708, -5.028, 0.0], [0.0, 10.055, 0.0], [0.755, 0.436, 21.407]], "at_a_height_of_-1.22_ang": ["Co 0.000 0.000 0.000", "Ag 0.716 -1.225 2.406", "Ag -0.703 1.233 2.406", "Ag 1.401 2.461 0.046", "Ag 2.832 -0.017 0.046", "Ag 1.415 -0.841 -2.306", "Ag -0.021 1.646 -2.306", "Ag -1.450 -0.837 -2.294", "Ag -1.441 -2.484 0.053", "Ag -2.872 -0.006 0.053", "Ag 1.414 -2.507 0.023", "Ag -1.464 2.478 0.023", "Ag -2.180 -1.259 2.493", "Ag 2.193 1.266 2.483", "Ag 2.887 1.667 -2.324", "Ag -0.024 -3.371 -2.332", "Ag -2.931 1.664 -2.332", "Ag -0.718 -3.766 2.478", "Ag -3.620 1.262 2.478", "Ag 3.636 -1.251 2.472", "Ag 0.735 3.774 2.472", "Ag -0.713 -0.412 4.831", "Ag 1.432 0.827 -4.691", "Ag -0.021 -1.688 -4.692", "Ag -1.472 0.826 -4.692", "Ag 2.181 -3.755 2.464", "Ag -2.161 3.767 2.464", "Ag 2.877 -3.365 -2.330", "Ag -1.476 4.174 -2.330", "Ag 4.334 2.502 0.048"], "at_the_reference": ["Co 0.000 0.000 0.000", "Ag 1.431 0.826 2.334", "Ag -1.431 -0.826 -2.334", "Ag 0.000 -1.652 2.334", "Ag 1.431 -0.826 -2.334", "Ag -1.431 0.826 2.334", "Ag 0.000 1.652 -2.334", "Ag 1.433 2.481 0.000", "Ag 2.865 0.000 0.000", "Ag -1.433 -2.481 0.000", "Ag 1.433 -2.481 0.000", "Ag -2.865 0.000 0.000", "Ag -1.433 2.481 0.000", "Ag 2.906 1.678 -2.367", "Ag -2.906 -1.678 2.367", "Ag 0.000 -3.355 -2.367", "Ag 2.906 -1.677 2.367", "Ag -2.906 1.677 -2.367", "Ag 0.000 3.355 2.367", "Ag 1.451 0.838 -4.729", "Ag -1.451 -0.838 4.729", "Ag 1.451 -0.838 4.729", "Ag 0.000 -1.675 -4.729", "Ag 0.000 1.675 4.729", "Ag -1.451 0.838 -4.729", "Ag 2.898 3.349 2.364", "Ag -4.349 -0.835 -2.364", "Ag 4.349 0.835 2.364", "Ag -2.898 -3.349 -2.364", "Ag 1.451 -4.184 2.364"]}, "run_times": ["r²SCAN relaxation of the perfect crystal, in the DFT code (1 atoms): 11 s on 8 vCPUs (AMD EPYC).", "r²SCAN single points of the perfect crystal, in the DFT code (9 atoms): 43 s on 8 vCPUs (AMD EPYC).", "r²SCAN relaxations and single points along a slip, in the DFT code, 2 runs (9 atoms): 97 to 761 s each on 16 vCPUs (AMD EPYC).", "a search of a guest's sites and forms on the learned potential PET-MAD (108 atoms): 44 s on 16 vCPUs (AMD EPYC).", "r²SCAN runs of the wide cell without a guest, in the DFT code, 2 runs (108 atoms): 110 to 490 s each on 16 vCPUs (AMD EPYC, Intel Xeon 6975P-C).", "r²SCAN relaxation and single point of a guest at one site, in the DFT code, 5 runs (108 atoms): 2,603 to 5,115 s each on 16 vCPUs (AMD EPYC 9755, Intel Xeon, Intel Xeon 6975P-C, Intel Xeon Platinum 8488C).", "PBEsol search for the perfect crystal's volume, in the DFT code (1 atoms): 5 s on 8 vCPUs (AMD EPYC).", "PBEsol single points on r²SCAN's structures, in the DFT code, 4 runs (108 atoms): 732 to 1,047 s each on 16 vCPUs (Intel Xeon, Intel Xeon 6975P-C).", "RPBE search for the perfect crystal's volume, in the DFT code (1 atoms): 6 s on 8 vCPUs (AMD EPYC).", "RPBE single points on r²SCAN's structures, in the DFT code, 4 runs (108 atoms): 1,125 to 1,773 s each on 16 vCPUs (AMD EPYC 9755, Intel Xeon)."]}